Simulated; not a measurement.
{"material": "I4/mcm Ba₃TiS₅(001) on P4/nmm BiOF(001)", "family": "junctions of semiconductors and insulators", "design": {"substrate": "BiOF", "film": "Ba3TiS5", "fit": 1}, "method": "One abrupt interface between two stoichiometric slabs in vacuum, at 0 K, with the film strained to the substrate. Indices are on the axes of each space group's standard setting. Each crystal was relaxed beforehand in r²SCAN+rVV10 in VASP. The learned potential PET-MAD ranked its faces and endings, and with D3 chose the arrangement, and but for magnetic metals and some other magnets set the film's thinning and inner displacements and each slab's far face, which DFT holds as they are. r²SCAN+rVV10 in our DFT code (PAW, 480 eV, dipole correction) relaxed up to 6 Å on each side of the interface, and the same atoms of each slab alone, for up to three pairs of endings. The values are those of the pair with the highest work of separation less the cost of its two cuts, which is the potential's less what the bare slabs gain in DFT. Band edges are those of the unstrained bulk crystals in HSE06, plus any spin–orbit shift, lined up by the atoms' potentials in each slab's middle, and followed to the interface along any field there. The spin–orbit shifts of BiOF are HSE06's own, on that build. They're how far the whole zone's edges move, against the mean potential, when the coupling is turned on. The spin–orbit shifts of Ba₃TiS₅ are from r²SCAN in VASP.", "check_against_measurements": {"summary": "The valence offsets were compared with published measurements on 103 pairs, whatever face was measured, and the conduction offsets on 40, many of them derived from measured gaps. They were 0.91 and 0.93 eV off (root mean square). Half of the valence offsets were within 0.38 eV, but 19 missed by over 1 eV, and the worst by 3.9 eV. Sorted afterwards, those with a face that is said to be made neutral by a partly filled plane, or with a warning of a field, did no better than predicting no change, and those with a gap of over 6 eV were about 1.2 eV off. The work and the dipole are unchecked. About a fifth of the library was added after this comparison: most of its magnets, ordered alloys and semimetals, every crystal of over 24 atoms, and those with Pr, Nd or a noble gas.", "properties": {"valence offset": {"bar": "missed, with a mean error in a change of 0.92 eV, against a bar of 0.35 and 1.76 for predicting no change", "least_change_taken_as_resolved": "0.95 eV"}, "conduction offset": {"bar": "missed, with a mean error in a change of 0.70 eV, against a bar of 0.35 and 1.42 for predicting no change", "least_change_taken_as_resolved": "0.95 eV"}}}, "known_limit": "Our DFT code often warns that a k-mesh, which is shifted off Γ, lacks the crystal's symmetry. For 107 bulk crystals with that warning, the HSE06 gaps were within 0.1 eV of VASP's. Its effect on the slabs is untested.", "warnings": ["Nothing tests how far the two crystals would react in time, or whether this interface could be grown. Other faces, endings or oxygen contents can give very different values."], "caution": "Some of these results are doubtful; see the notes after them.", "substrate": {"formula": "BiOF", "space_group": "P4/nmm", "lattice_lengths_A": [3.729, 3.729, 6.179], "face": "(001)", "cells_in_the_ending": 1, "outer_planes_before_relaxing": "F, Bi at 0.8 Å, O₂ at 2.1 Å", "on_the_relaxed_bare_face": "each element's outermost atom lies at a depth of 0.0 Å for F, 0.8 Å for Bi and 2.1 Å for O", "hse06_gap_eV": 4.09, "r2scan_rvv10_gap_without_spin_orbit_coupling_eV": 3.78, "spin_orbit_coupling_included": true, "bare_ionisation_energy_eV": 7.47, "bare_electron_affinity_eV": 3.39}, "film": {"formula": "Ba3TiS5", "space_group": "I4/mcm", "lattice_lengths_A": [8.427, 8.427, 13.868], "face": "(001)", "cells_in_the_ending": 1, "outer_planes_before_relaxing": "Ba₂S, S₄ at 2.1 Å (the cut goes through a plane of Ba₄S₂, and leaves it partly filled, with Ba₂S)", "on_the_relaxed_bare_face": "each element's outermost atom lies at a depth of 0.0 Å for S, 1.0 Å for Ba and 4.4 Å for Ti", "note": "The lattice lengths are the unstrained crystal's, and the bare levels the strained film's.", "hse06_gap_eV": 2.2, "r2scan_rvv10_gap_without_spin_orbit_coupling_eV": 1.65, "spin_orbit_coupling_included": true, "bare_ionisation_energy_eV": 4.91, "bare_electron_affinity_eV": 2.7}, "fit": "1 cell of Ba₃TiS₅(001) on 5 of BiOF(001), with [010] along [120], in 69.5 Å² and 144 atoms; the film is strained by −1.1% and −1.1% in the plane and +1.1% along its normal", "values": {"valence_offset_eV": 2.35, "conduction_offset_eV": 0.47, "work_of_separation_J_per_m2": 0.66, "shortest_distance_across_A": 2.52, "interface_dipole_eV": -0.21, "alignment": "staggered (type II), with the lower conduction edge in BiOF and the higher valence edge in Ba₃TiS₅"}, "standard_errors": {}, "definitions": {"valence_offset_eV": "The film's valence edge less the substrate's.", "conduction_offset_eV": "The film's conduction edge less the substrate's.", "work_of_separation_J_per_m2": "The energy to part the interface into two relaxed slabs, with the film still strained.", "shortest_distance_across_A": "The shortest distance between an atom of the substrate and one of the film.", "interface_dipole_eV": "How far joining raises the film's levels against the substrate's, from where a common vacuum level puts them."}, "search": ["the learned potential PET-MAD, with D3's dispersion, relaxed 32 placings, and has a work of separation of 0.74 J/m² for this one", "BiOF ends, before relaxing and in one cell of its face, in F, Bi at 0.8 Å, O₂ at 2.1 Å", "Ba₃TiS₅ ends, before relaxing and in one cell of its face, in Ba₂S, S₄ at 2.1 Å (the cut goes through a plane of Ba₄S₂, and leaves it partly filled, with Ba₂S)"], "other_endings": [], "bonding": "shortest distance across 2.52 Å (Ba–F, the film's atom first); contacts within 1.17 times their covalent radii and 0.7 Å of both atoms' shortest: Ba–F 5.8 per nm² at 2.52–2.71 Å, S–Bi 2.9 per nm² at 2.70–2.83 Å", "structure": {"cell_A": [[3.729, 7.458, 0.0], [-7.458, 3.729, 0.0], [0.0, 0.0, 53.76]], "symbols": "F Bi O O Bi F F Bi O O Bi F F Bi O O Bi F F Bi O O Bi F F Bi O O Bi F F Bi O O Bi F F Bi O O Bi F F Bi O O Bi F F Bi O O Bi F F Bi O O Bi F F Bi O O Bi F F Bi O O Bi F F Bi O O Bi F F Bi O O Bi F F Bi O O Bi F Ba Ba S S S S S Ba Ba Ti Ti S S S S Ba Ba Ba Ba S S S S S S Ba Ba Ti Ti S S S S Ba Ba Ba Ba S S S S S S Ba Ba Ti Ti S S S S Ba Ba S", "substrate_atoms": 90, "positions_from_the_learned_potential_A": [[-1.73, 3.9, 6.62], [-3.83, 5.47, 7.44], [-3.74, 3.71, 8.75], [-1.88, 5.58, 8.75], [-1.91, 3.67, 10.04], [-3.68, 5.67, 10.91], [-1.86, 3.73, 12.79], [-3.73, 5.59, 13.64], [-3.73, 3.73, 14.94], [-1.86, 5.59, 14.94], [-1.86, 3.73, 16.24], [-3.73, 5.59, 17.08], [-1.95, 3.51, 19.01], [-3.8, 5.66, 19.81], [-3.67, 3.73, 21.25], [-1.92, 5.6, 21.22], [-1.86, 3.79, 22.54], [-3.93, 7.29, 24.07], [-1.73, 7.63, 6.62], [-3.83, 9.2, 7.44], [-3.74, 7.44, 8.75], [-1.88, 9.3, 8.75], [-1.91, 7.4, 10.04], [-3.68, 9.4, 10.91], [-1.86, 7.46, 12.79], [-3.73, 9.32, 13.64], [-3.73, 7.46, 14.94], [-1.86, 9.32, 14.94], [-1.86, 7.46, 16.24], [-3.73, 9.32, 17.08], [-1.96, 7.38, 19.03], [-3.66, 9.33, 19.85], [-3.73, 7.52, 21.17], [-1.83, 9.32, 21.24], [-1.89, 7.48, 22.47], [-2.88, 9.66, 23.89], [-5.46, 3.9, 6.62], [-0.1, 1.75, 7.44], [3.71, 7.44, 8.75], [-5.61, 5.58, 8.75], [-5.64, 3.67, 10.04], [0.05, 1.94, 10.91], [-5.59, 3.73, 12.79], [0.0, 1.86, 13.64], [0.0, 0.0, 14.94], [-5.59, 5.59, 14.94], [-5.59, 3.73, 16.24], [0.0, 1.86, 17.08], [-5.46, 3.76, 19.04], [-0.09, 1.79, 19.84], [3.69, 7.44, 21.15], [-5.58, 5.65, 21.13], [-5.56, 3.8, 22.54], [0.66, 2.04, 23.73], [-5.46, 7.63, 6.62], [-0.1, 5.47, 7.44], [-0.02, 3.71, 8.75], [1.84, 5.58, 8.75], [1.82, 3.67, 10.04], [0.05, 5.67, 10.91], [1.86, 3.73, 12.79], [-0.0, 5.59, 13.64], [0.0, 3.73, 14.94], [1.86, 5.59, 14.94], [1.86, 3.73, 16.24], [-0.0, 5.59, 17.08], [-5.27, 7.37, 18.94], [-0.11, 5.63, 19.83], [-0.02, 3.72, 20.97], [1.84, 5.63, 20.97], [1.76, 3.79, 22.31], [0.03, 5.53, 23.22], [2.0, 7.63, 6.62], [-0.1, 9.2, 7.44], [-0.02, 7.44, 8.75], [-1.88, 1.85, 8.75], [1.82, 7.4, 10.04], [-3.68, 1.94, 10.91], [1.86, 7.46, 12.79], [-3.73, 1.86, 13.64], [0.0, 7.46, 14.94], [-1.86, 1.86, 14.94], [1.86, 7.46, 16.24], [-3.73, 1.86, 17.08], [1.83, 7.69, 18.97], [-3.69, 1.95, 19.88], [-0.01, 7.44, 21.14], [-1.88, 1.81, 21.28], [1.76, 7.37, 22.39], [0.03, 8.52, 23.67], [-2.42, 6.49, 46.75], [-6.05, 4.06, 46.66], [-3.25, 3.82, 47.14], [-4.96, 6.27, 44.81], [-2.04, 9.05, 44.85], [-0.89, 1.19, 44.67], [-0.49, 5.75, 44.61], [-2.91, 3.72, 43.4], [2.59, 5.67, 43.1], [-1.16, 7.52, 43.41], [0.8, 1.93, 43.42], [-2.77, 6.92, 41.98], [-6.04, 3.98, 42.04], [0.5, 8.16, 42.04], [0.2, 3.55, 41.98], [-1.04, 1.32, 39.89], [-4.9, 6.25, 39.89], [-0.51, 5.72, 39.89], [-1.71, 9.32, 39.89], [2.62, 5.65, 39.88], [-2.97, 3.79, 39.89], [0.57, 8.07, 37.75], [0.19, 3.6, 37.75], [-2.79, 6.96, 37.75], [-6.14, 3.97, 37.75], [2.62, 5.65, 36.38], [-2.97, 3.79, 36.38], [0.76, 1.92, 36.38], [-1.11, 7.52, 36.38], [-0.92, 1.36, 35.02], [-0.55, 5.84, 35.01], [-5.02, 6.21, 35.01], [-1.67, 9.2, 35.01], [-2.91, 6.92, 32.88], [0.69, 8.11, 32.88], [-6.11, 3.85, 32.88], [0.16, 3.72, 32.88], [-2.97, 3.79, 32.88], [2.62, 5.65, 32.88], [-5.01, 6.18, 30.79], [-1.67, 9.19, 30.8], [-0.86, 1.34, 30.78], [-0.62, 5.87, 30.76], [-2.94, 3.77, 29.58], [2.58, 5.66, 29.63], [-1.15, 7.55, 29.33], [0.8, 1.89, 29.34], [-2.91, 7.2, 27.94], [-5.95, 3.95, 27.97], [0.63, 8.17, 28.14], [0.26, 3.69, 28.14], [-5.31, 6.29, 25.91], [-1.3, 9.1, 25.86], [-3.61, 4.13, 24.59]], "relaxed_positions_A": [[-1.73, 3.9, 6.62], [-3.83, 5.47, 7.44], [-3.74, 3.71, 8.75], [-1.88, 5.58, 8.75], [-1.91, 3.67, 10.04], [-3.68, 5.67, 10.91], [-1.86, 3.73, 12.79], [-3.73, 5.59, 13.64], [-3.73, 3.73, 14.94], [-1.86, 5.59, 14.94], [-1.86, 3.73, 16.24], [-3.73, 5.59, 17.08], [-1.96, 3.58, 18.98], [-3.78, 5.64, 19.81], [-3.68, 3.72, 21.23], [-1.91, 5.6, 21.2], [-1.88, 3.79, 22.52], [-3.94, 7.28, 24.03], [-1.73, 7.63, 6.62], [-3.83, 9.2, 7.44], [-3.74, 7.44, 8.75], [-1.88, 9.3, 8.75], [-1.91, 7.4, 10.04], [-3.68, 9.4, 10.91], [-1.86, 7.46, 12.79], [-3.73, 9.32, 13.64], [-3.73, 7.46, 14.94], [-1.86, 9.32, 14.94], [-1.86, 7.46, 16.24], [-3.73, 9.32, 17.08], [-1.94, 7.39, 19.01], [-3.67, 9.33, 19.84], [-3.73, 7.51, 21.16], [-1.84, 9.31, 21.21], [-1.9, 7.49, 22.47], [-2.84, 9.61, 23.86], [-5.46, 3.9, 6.62], [-0.1, 1.75, 7.44], [3.71, 7.44, 8.75], [-5.61, 5.58, 8.75], [-5.64, 3.67, 10.04], [0.05, 1.94, 10.91], [-5.59, 3.73, 12.79], [0.0, 1.86, 13.64], [0.0, 0.0, 14.94], [-5.59, 5.59, 14.94], [-5.59, 3.73, 16.24], [0.0, 1.86, 17.08], [-5.47, 3.75, 19.02], [-0.07, 1.8, 19.83], [3.69, 7.44, 21.13], [-5.58, 5.65, 21.11], [-5.57, 3.8, 22.54], [0.63, 2.02, 23.7], [-5.46, 7.63, 6.62], [-0.1, 5.47, 7.44], [-0.02, 3.71, 8.75], [1.84, 5.58, 8.75], [1.82, 3.67, 10.04], [0.05, 5.67, 10.91], [1.86, 3.73, 12.79], [0.0, 5.59, 13.64], [0.0, 3.73, 14.94], [1.86, 5.59, 14.94], [1.86, 3.73, 16.24], [0.0, 5.59, 17.08], [-5.32, 7.38, 18.93], [-0.1, 5.63, 19.82], [-0.01, 3.73, 20.96], [1.84, 5.63, 20.98], [1.76, 3.78, 22.31], [0.06, 5.58, 23.19], [2.0, 7.63, 6.62], [-0.1, 9.2, 7.44], [-0.02, 7.44, 8.75], [-1.88, 1.85, 8.75], [1.82, 7.4, 10.04], [-3.68, 1.94, 10.91], [1.86, 7.46, 12.79], [-3.73, 1.86, 13.64], [0.0, 7.46, 14.94], [-1.86, 1.86, 14.94], [1.86, 7.46, 16.24], [-3.73, 1.86, 17.08], [1.84, 7.62, 18.94], [-3.71, 1.94, 19.87], [-0.01, 7.44, 21.12], [-1.88, 1.81, 21.23], [1.75, 7.38, 22.38], [0.02, 8.6, 23.59], [-2.43, 6.48, 46.74], [-6.06, 4.05, 46.65], [-3.26, 3.81, 47.13], [-4.97, 6.26, 44.8], [-2.05, 9.04, 44.84], [-0.89, 1.18, 44.66], [-0.5, 5.74, 44.6], [-2.92, 3.71, 43.39], [2.58, 5.66, 43.09], [-1.17, 7.51, 43.41], [0.79, 1.92, 43.41], [-2.78, 6.91, 41.97], [-6.05, 3.97, 42.03], [0.5, 8.15, 42.03], [0.19, 3.54, 41.97], [-1.05, 1.31, 39.88], [-4.91, 6.24, 39.88], [-0.52, 5.7, 39.88], [-1.72, 9.31, 39.88], [2.61, 5.64, 39.88], [-2.98, 3.78, 39.88], [0.56, 8.06, 37.75], [0.18, 3.59, 37.74], [-2.8, 6.95, 37.74], [-6.15, 3.96, 37.74], [2.61, 5.64, 36.37], [-2.98, 3.78, 36.37], [0.75, 1.91, 36.37], [-1.12, 7.51, 36.37], [-0.93, 1.35, 35.01], [-0.56, 5.83, 35.01], [-5.03, 6.2, 35.0], [-1.68, 9.19, 35.0], [-2.92, 6.91, 32.87], [0.68, 8.1, 32.87], [-6.11, 3.84, 32.87], [0.15, 3.71, 32.87], [-2.98, 3.78, 32.87], [2.61, 5.64, 32.87], [-5.02, 6.17, 30.75], [-1.68, 9.18, 30.77], [-0.86, 1.33, 30.77], [-0.64, 5.87, 30.74], [-2.95, 3.74, 29.62], [2.57, 5.65, 29.63], [-1.16, 7.54, 29.3], [0.79, 1.89, 29.32], [-2.92, 7.22, 27.89], [-5.95, 3.96, 27.93], [0.63, 8.15, 28.12], [0.24, 3.68, 28.13], [-5.33, 6.31, 25.89], [-1.27, 9.13, 25.86], [-3.61, 4.18, 24.55]], "largest_force_eV_per_A": 0.084}, "notes_on_the_results": {"warnings": ["Ba₃TiS₅'s bare levels, and so the dipole, are those of its partly filled plane, and may be far from a real surface's. So may the line-up, where the crystals hardly bond.", "The joined cell has rearranged, moving an atom of F in BiOF by 1.9 Å and an atom of S in Ba₃TiS₅ by 1.5 Å, and another search could end elsewhere.", "The crystals have begun to react or mix, and the values include that. These atoms have lost at least half of their shortest bonds to their own crystal, and are bonded to the other: 1 F of BiOF (from Bi to Ba).", "The comparison with measurements had no search of the whole zone, and took every spin–orbit shift from r²SCAN, so it doesn't test how the edges of BiOF are found here."]}, "run_times": ["structure search with the learned potential PET-MAD and D3 (144 atoms): 324 s on 16 vCPUs (Intel Xeon).", "r²SCAN+rVV10 potentials and edges of a bulk crystal in our DFT code, 2 runs (6 to 18 atoms): 4 to 9 s each on 16 vCPUs (AMD EPYC).", "HSE06 band edges of a bulk crystal in our DFT code, 2 runs (6 to 18 atoms): 6 to 25 s each on 16 vCPUs (AMD EPYC, Intel Xeon).", "r²SCAN+rVV10 relaxation of a slab in our DFT code, 3 runs (54 to 144 atoms): 48 to 620 s each on 16 vCPUs (AMD EPYC, Intel Xeon).", "r²SCAN+rVV10 single point of a slab in our DFT code, 3 runs (54 to 144 atoms): 75 to 323 s each on 16 vCPUs (AMD EPYC, Intel Xeon).", "HSE06 band edges of BiOF, at listed points and over the zone, in our DFT code (6 atoms): 12 s on 16 vCPUs (AMD EPYC).", "HSE06 band edges of BiOF over the zone, without and with spin–orbit coupling, each started from r²SCAN, in our DFT code (6 atoms): 38 s on 16 vCPUs (Intel Xeon).", "HSE06 band edges of Ba₃TiS₅, at listed points and over the zone, in our DFT code (18 atoms): 20 s on 16 vCPUs (AMD EPYC)."]}